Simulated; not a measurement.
{"material": "P-4m2 AlInP₂(100) [zincblende (110)] on Fm-3m Rb₂PbCl₆(110)", "family": "junctions of semiconductors and insulators", "design": {"substrate": "Rb2PbCl6", "film": "AlInP2", "fit": 1}, "method": "One abrupt interface between two stoichiometric slabs in vacuum, at 0 K, with the film strained to the substrate. Indices are on the axes of each space group's standard setting. Each crystal was relaxed beforehand in r²SCAN+rVV10 in VASP. The learned potential PET-MAD ranked its faces and endings, and with D3 chose the arrangement, and but for magnetic metals and some other magnets set the film's thinning and inner displacements and each slab's far face, which DFT holds as they are. r²SCAN+rVV10 in our DFT code (PAW, 480 eV, dipole correction) relaxed up to 6 Å on each side of the interface, and the same atoms of each slab alone, for up to three pairs of endings. The values are those of the pair with the highest work of separation less the cost of its two cuts, which is the potential's less what the bare slabs gain in DFT. Band edges are those of the unstrained bulk crystals in HSE06, plus any spin–orbit shift from r²SCAN in VASP, lined up by the atoms' potentials in each slab's middle, and followed to the interface along any field there.", "check_against_measurements": {"summary": "The valence offsets were compared with published measurements on 103 pairs, whatever face was measured, and the conduction offsets on 40, many of them derived from measured gaps. They were 0.91 and 0.93 eV off (root mean square). Half of the valence offsets were within 0.38 eV, but 19 missed by over 1 eV, and the worst by 3.9 eV. Sorted afterwards, those with a face that is said to be made neutral by a partly filled plane, or with a warning of a field, did no better than predicting no change, and those with a gap of over 6 eV were about 1.2 eV off. The work and the dipole are unchecked. About a fifth of the library was added after this comparison: most of its magnets, ordered alloys and semimetals, every crystal of over 24 atoms, and those with Pr, Nd or a noble gas.", "properties": {"valence offset": {"bar": "missed, with a mean error in a change of 0.92 eV, against a bar of 0.35 and 1.76 for predicting no change", "least_change_taken_as_resolved": "0.95 eV"}, "conduction offset": {"bar": "missed, with a mean error in a change of 0.70 eV, against a bar of 0.35 and 1.42 for predicting no change", "least_change_taken_as_resolved": "0.95 eV"}}}, "known_limit": "Our DFT code often warns that a k-mesh, which is shifted off Γ, lacks the crystal's symmetry. For 107 bulk crystals with that warning, the HSE06 gaps were within 0.1 eV of VASP's. Its effect on the slabs is untested.", "warnings": ["Under this face, AlInP₂'s ordered cell has planes with unlike shares of In and Al, where a random alloy's are alike. So its bare levels and the values belong to this ordering and ending, and needn't be the alloy's.", "AlInP₂ is a small ordered cell, which stands for a crystal whose mixed atoms are usually disordered. Its gap and band edges may differ from a random one's by a few tenths of an eV.", "Nothing tests how far the two crystals would react in time, or whether this interface could be grown. Other faces, endings or oxygen contents can give very different values."], "caution": "Some of these results are doubtful; see the notes after them.", "substrate": {"formula": "Rb2PbCl6", "space_group": "Fm-3m", "lattice_lengths_A": [10.141, 10.141, 10.141], "face": "(110)", "cells_in_the_ending": 1, "outer_planes_before_relaxing": "Cl₂, Rb₂PbCl₂ at 1.8 Å (the cut goes through a plane of Cl₄, and leaves it partly filled, with Cl₂)", "on_the_relaxed_bare_face": "each element's outermost atom lies at a depth of 0.0 Å for Cl, 1.6 Å for Pb and 1.9 Å for Rb", "hse06_gap_eV": 2.28, "r2scan_rvv10_gap_without_spin_orbit_coupling_eV": 1.46, "spin_orbit_coupling_included": true, "bare_ionisation_energy_eV": 8.37, "bare_electron_affinity_eV": 6.09}, "film": {"formula": "AlInP2", "space_group": "P-4m2", "lattice_lengths_A": [4.0, 4.0, 5.688], "face": "(100)", "cells_in_the_ending": 1, "outer_planes_before_relaxing": "AlP, InP at 2.0 Å", "on_the_relaxed_bare_face": "each element's outermost atom lies at a depth of 0.0 Å for P, 0.6 Å for Al and 2.0 Å for In", "note": "The lattice lengths are the unstrained crystal's, and the bare levels the strained film's.", "hse06_gap_eV": 2.19, "r2scan_rvv10_gap_without_spin_orbit_coupling_eV": 1.84, "spin_orbit_coupling_included": true, "bare_ionisation_energy_eV": 6.05, "bare_electron_affinity_eV": 3.87}, "fit": "3 cells of AlInP₂(100) on 1 of Rb₂PbCl₆(110), with [011] along [1-10], in 72.7 Å² and 123 atoms; the film is strained by +3.5% and +2.9% in the plane and −1.8% along its normal", "values": {"valence_offset_eV": 1.85, "conduction_offset_eV": 1.76, "work_of_separation_J_per_m2": 1.35, "shortest_distance_across_A": 2.1, "interface_dipole_eV": -0.47, "alignment": "staggered (type II), with the lower conduction edge in Rb₂PbCl₆ and the higher valence edge in AlInP₂"}, "standard_errors": {"valence_offset_eV": 0.2, "conduction_offset_eV": 0.2, "interface_dipole_eV": 0.2}, "definitions": {"valence_offset_eV": "The film's valence edge less the substrate's.", "conduction_offset_eV": "The film's conduction edge less the substrate's.", "work_of_separation_J_per_m2": "The energy to part the interface into two relaxed slabs, with the film still strained.", "shortest_distance_across_A": "The shortest distance between an atom of the substrate and one of the film.", "interface_dipole_eV": "How far joining raises the film's levels against the substrate's, from where a common vacuum level puts them.", "standard_errors": "Rough allowances for tied endings, a field in a slab, charge in r²SCAN's bands or a semimetal's gap on the k-mesh. They aren't statistical, and leave out the method's own error."}, "search": ["the learned potential PET-MAD, with D3's dispersion, relaxed 32 placings of 2 pairs of endings, and has a work of separation of 1.45 J/m² for this one", "Rb₂PbCl₆ ends, before relaxing and in one cell of its face, in Cl₂, Rb₂PbCl₂ at 1.8 Å (the cut goes through a plane of Cl₄, and leaves it partly filled, with Cl₂)", "AlInP₂ ends, before relaxing and in one cell of its face, in AlP, InP at 2.0 Å", "AlInP₂'s indices are on its ordered cell's axes, and its (100) is the (110) face of its parent zincblende"], "other_endings": ["in the same DFT with AlInP₂ ending in InP, AlP at 2.0 Å, which ranks 0.62 J/m² behind: valence offset +1.82 eV, conduction offset +1.73 eV, dipole −0.64 eV and work of separation 0.72 J/m², with a bare ionisation energy of 5.91 eV for AlInP₂ and P–Cl nearest across (its joined cell's furthest atom, of Cl, moved 2.04 Å; less sure, for charge in r²SCAN's own bands, a rearranged joined cell and the start of a reaction or of mixing)"], "bonding": "shortest distance across 2.10 Å (P–Cl, the film's atom first); contacts within 1.17 times their covalent radii and 0.7 Å of both atoms' shortest: P–Cl 1.4 per nm² at 2.10 Å, Al–Cl 4.1 per nm² at 2.17–2.19 Å, P–Pb 1.4 per nm² at 2.87 Å, P–Rb 1.4 per nm² at 3.54 Å", "structure": {"cell_A": [[7.171, 0.0, 0.0], [0.0, 10.141, 0.0], [0.0, 0.0, 57.6]], "symbols": "Cl Cl Rb Rb Pb Cl Cl Cl Cl Cl Cl Rb Rb Pb Cl Cl Cl Cl Cl Cl Rb Rb Pb Cl Cl Cl Cl Cl Cl Rb Rb Pb Cl Cl Cl Cl Cl Cl Rb Rb Pb Cl Cl Cl Cl Cl Cl Rb Rb Pb Cl Cl Cl Cl Cl Cl Rb Rb Pb Cl Cl Cl Cl In P Al P In P Al P In P Al P In P Al P In P Al P In P Al P In P Al P In P Al P In P Al P In P Al P In P Al P In P Al P In P Al P In P Al P In P Al P", "substrate_atoms": 63, "positions_from_the_learned_potential_A": [[5.29, 0.0, 6.57], [1.88, 10.14, 6.57], [3.58, 2.33, 8.51], [3.58, 7.81, 8.51], [7.17, 10.14, 8.22], [7.16, 7.6, 8.32], [0.0, 2.54, 8.32], [1.74, 10.14, 10.11], [5.42, 0.0, 10.11], [1.82, 5.07, 10.06], [5.34, 5.07, 10.05], [0.0, 7.63, 11.89], [7.17, 2.51, 11.89], [3.59, 5.07, 11.89], [3.58, 2.53, 11.91], [3.59, 7.61, 11.91], [5.38, 5.07, 13.68], [1.79, 5.07, 13.68], [5.38, 0.0, 13.68], [1.79, 0.0, 13.68], [3.59, 2.54, 15.48], [3.59, 7.61, 15.48], [0.0, 0.0, 15.48], [0.0, 7.61, 15.48], [0.0, 2.53, 15.48], [1.79, 0.0, 17.27], [5.38, 0.0, 17.27], [1.79, 5.07, 17.27], [5.38, 5.07, 17.27], [0.0, 7.61, 19.06], [0.0, 2.54, 19.06], [3.59, 5.07, 19.06], [3.59, 2.54, 19.06], [3.59, 7.6, 19.06], [5.38, 5.07, 20.85], [1.79, 5.07, 20.85], [5.38, 0.0, 20.85], [1.79, 0.0, 20.85], [3.59, 2.54, 22.65], [3.59, 7.61, 22.65], [0.0, 0.0, 22.65], [0.0, 7.61, 22.65], [0.0, 2.53, 22.65], [1.79, 0.0, 24.44], [5.38, 0.0, 24.44], [1.79, 5.07, 24.44], [5.38, 5.07, 24.44], [7.16, 7.65, 26.19], [0.01, 2.56, 25.97], [3.59, 5.03, 26.25], [3.59, 2.44, 26.09], [3.58, 7.6, 26.41], [5.37, 4.9, 28.15], [1.69, 4.89, 28.09], [5.24, 9.8, 29.01], [1.49, 9.9, 28.57], [3.46, 2.3, 29.21], [3.36, 7.34, 29.81], [7.07, 0.86, 30.43], [0.56, 6.96, 31.47], [5.37, 3.46, 31.62], [1.65, 3.7, 31.56], [3.14, 0.17, 31.73], [2.93, 7.82, 50.48], [0.69, 6.87, 51.03], [6.85, 7.59, 49.01], [4.6, 6.64, 49.0], [3.27, 7.58, 46.97], [0.8, 6.79, 47.01], [6.87, 7.57, 45.03], [4.62, 6.62, 45.04], [3.28, 7.57, 43.07], [0.82, 6.78, 43.07], [6.87, 7.57, 41.11], [4.62, 6.62, 41.11], [3.28, 7.57, 39.15], [0.82, 6.78, 39.14], [6.86, 7.59, 37.17], [4.61, 6.64, 37.18], [3.31, 7.52, 35.12], [0.82, 6.83, 35.22], [6.74, 7.58, 33.3], [4.53, 6.69, 33.1], [5.32, 1.06, 50.48], [3.08, 0.11, 51.03], [2.07, 0.83, 49.01], [6.99, 10.02, 49.0], [5.66, 0.82, 46.97], [3.19, 0.03, 47.01], [2.09, 0.81, 45.03], [7.01, 10.0, 45.04], [5.67, 0.81, 43.07], [3.21, 0.02, 43.07], [2.09, 0.81, 41.11], [7.01, 10.0, 41.11], [5.67, 0.81, 39.15], [3.21, 0.02, 39.14], [2.07, 0.82, 37.21], [6.99, 10.03, 37.15], [5.68, 0.82, 35.1], [3.26, 10.11, 35.35], [2.03, 0.71, 33.51], [7.0, 10.0, 33.16], [0.54, 4.44, 50.48], [5.47, 3.49, 51.03], [4.46, 4.21, 49.01], [2.21, 3.26, 49.0], [0.88, 4.2, 46.97], [5.58, 3.41, 47.01], [4.48, 4.19, 45.03], [2.23, 3.24, 45.04], [0.89, 4.19, 43.07], [5.6, 3.4, 43.07], [4.48, 4.19, 41.11], [2.23, 3.24, 41.11], [0.89, 4.19, 39.15], [5.6, 3.4, 39.14], [4.48, 4.22, 37.2], [2.23, 3.26, 37.16], [0.82, 4.29, 35.24], [5.6, 3.39, 35.29], [4.53, 4.36, 33.42], [2.34, 3.19, 33.47]], "relaxed_positions_A": [[5.29, 0.0, 6.57], [1.88, 10.14, 6.57], [3.58, 2.33, 8.51], [3.58, 7.81, 8.51], [7.17, 10.14, 8.22], [7.16, 7.6, 8.32], [0.0, 2.54, 8.32], [1.74, 10.14, 10.11], [5.42, 0.0, 10.11], [1.82, 5.07, 10.06], [5.34, 5.07, 10.05], [0.0, 7.63, 11.89], [7.17, 2.51, 11.89], [3.59, 5.07, 11.89], [3.58, 2.53, 11.91], [3.59, 7.61, 11.91], [5.38, 5.07, 13.68], [1.79, 5.07, 13.68], [5.38, 0.0, 13.68], [1.79, 0.0, 13.68], [3.59, 2.54, 15.48], [3.59, 7.61, 15.48], [0.0, 0.0, 15.48], [0.0, 7.61, 15.48], [0.0, 2.53, 15.48], [1.79, 0.0, 17.27], [5.38, 0.0, 17.27], [1.79, 5.07, 17.27], [5.38, 5.07, 17.27], [0.0, 7.61, 19.06], [0.0, 2.54, 19.06], [3.59, 5.07, 19.06], [3.59, 2.54, 19.06], [3.59, 7.6, 19.06], [5.38, 5.07, 20.85], [1.79, 5.07, 20.85], [5.38, 0.0, 20.85], [1.79, 0.0, 20.85], [3.59, 2.54, 22.65], [3.59, 7.61, 22.65], [0.0, 0.0, 22.65], [0.0, 7.61, 22.65], [0.0, 2.53, 22.65], [1.79, 0.0, 24.44], [5.38, 0.0, 24.44], [1.79, 5.07, 24.44], [5.38, 5.07, 24.44], [7.15, 7.69, 26.32], [0.02, 2.56, 26.01], [3.58, 5.04, 26.25], [3.59, 2.45, 26.07], [3.56, 7.59, 26.4], [5.37, 4.9, 28.11], [1.7, 4.88, 28.06], [5.27, 9.75, 28.95], [1.51, 9.89, 28.54], [3.48, 2.25, 29.21], [3.37, 7.35, 29.85], [7.05, 0.87, 30.42], [0.53, 6.95, 31.4], [5.37, 3.45, 31.57], [1.65, 3.67, 31.5], [3.16, 0.15, 31.69], [2.93, 7.83, 50.46], [0.68, 6.88, 51.02], [6.84, 7.6, 49.0], [4.6, 6.65, 48.98], [3.27, 7.59, 46.96], [0.79, 6.8, 46.99], [6.86, 7.58, 45.02], [4.61, 6.63, 45.02], [3.28, 7.58, 43.06], [0.82, 6.79, 43.06], [6.86, 7.58, 41.09], [4.61, 6.63, 41.09], [3.28, 7.58, 39.13], [0.82, 6.79, 39.13], [6.86, 7.59, 37.16], [4.6, 6.64, 37.16], [3.29, 7.54, 35.11], [0.81, 6.83, 35.19], [6.76, 7.59, 33.25], [4.55, 6.68, 33.12], [5.32, 1.06, 50.46], [3.07, 0.12, 51.02], [2.06, 0.83, 49.0], [6.99, 10.03, 48.98], [5.66, 0.83, 46.96], [3.18, 0.04, 46.99], [2.08, 0.82, 45.02], [7.0, 10.01, 45.02], [5.67, 0.82, 43.06], [3.21, 0.03, 43.06], [2.08, 0.82, 41.09], [7.0, 10.01, 41.09], [5.67, 0.82, 39.13], [3.21, 0.03, 39.13], [2.07, 0.82, 37.19], [6.99, 10.04, 37.13], [5.69, 0.82, 35.08], [3.26, 10.11, 35.33], [2.05, 0.71, 33.48], [7.01, 10.01, 33.12], [0.54, 4.44, 50.46], [5.46, 3.5, 51.02], [4.45, 4.21, 49.0], [2.21, 3.27, 48.98], [0.88, 4.21, 46.96], [5.57, 3.42, 46.99], [4.47, 4.2, 45.02], [2.22, 3.25, 45.02], [0.89, 4.2, 43.06], [5.6, 3.41, 43.06], [4.47, 4.2, 41.09], [2.22, 3.25, 41.09], [0.89, 4.2, 39.13], [5.6, 3.41, 39.13], [4.47, 4.22, 37.19], [2.21, 3.27, 37.14], [0.82, 4.29, 35.22], [5.6, 3.39, 35.27], [4.52, 4.33, 33.39], [2.32, 3.19, 33.44]], "largest_force_eV_per_A": 0.025}, "notes_on_the_results": {"warnings": ["Rb₂PbCl₆'s bare levels, and so the dipole, are those of its partly filled plane, and may be far from a real surface's. So may the line-up, where the crystals hardly bond.", "In r²SCAN's narrower gaps the two crystals' bands overlap, so charge that passes between them may make the offsets too small.", "The joined cell has rearranged, moving an atom of Cl in Rb₂PbCl₆ by 3.7 Å, and another search could end elsewhere.", "The crystals have begun to react or mix, and the values include that. These atoms have lost at least half of their shortest bonds to their own crystal, and are bonded to the other: 1 Pb of Rb₂PbCl₆ (from Cl to P), 3 Cl of Rb₂PbCl₆ (from Pb to Al) and 1 Cl of Rb₂PbCl₆ (from Pb to P)."]}, "run_times": ["structure search with the learned potential PET-MAD and D3 (123 atoms): 238 s on 16 vCPUs (Intel Xeon).", "r²SCAN+rVV10 potentials and edges of a bulk crystal in our DFT code, 2 runs (4 to 9 atoms): 5 s each on 16 vCPUs (AMD EPYC).", "HSE06 band edges of a bulk crystal in our DFT code, 2 runs (4 to 9 atoms): 6 to 7 s each on 16 vCPUs (AMD EPYC).", "r²SCAN+rVV10 relaxation of a slab in our DFT code, 5 runs (60 to 123 atoms): 33 to 298 s each on 16 vCPUs (Intel Xeon).", "r²SCAN+rVV10 single point of a slab in our DFT code, 5 runs (60 to 123 atoms): 28 to 178 s each on 16 vCPUs (Intel Xeon)."]}